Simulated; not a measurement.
{"formula": "KLa2OsO6", "space_group": "P2_1/c", "property": "Bader charges", "method": {"name": "r²SCAN, with Bader's analysis of the density", "program": "our DFT code", "known_error": "In our tests on over 100 crystals, our DFT code's and VASP's mean charges of an element differed by 0.01 e in the median, and by about 0.3 e at most, in perchlorates, where our DFT code's match a calculation with all the electrons."}, "notes": ["A Bader charge is not an oxidation state: in a salt it's usually smaller, and in an alloy it also counts how the atoms share the space.", "Our own script averages the atoms' charges, and gives any maximum of the density on a bond between two like atoms of a non-metal or metalloid to those atoms.", "The values leave out spin–orbit coupling.", "The remaining notes are on the crystal's structure and ground state.", "With spin–orbit coupling a gap in r²SCAN is usually too narrow, so it needn't be nearer the real one than the gap without.", "The magnetic orders were compared without spin–orbit coupling, which is strong on Os, and can change which is lowest.", "r²SCAN can choose the wrong magnetic order, or give one to a crystal that really has none."], "caution": "The crystal's structure or ground state is in some doubt; see the notes after the results.", "values": {"mean_charges_e": {"K": 0.81, "La": 2.16, "Os": 2.31, "O": -1.24}, "mean_basin_volumes_Å3": {"K": 16.6, "La": 19.2, "Os": 10.8, "O": 14.0}}, "structure": {"cell": {"a": 5.711, "b": 6.254, "c": 10.01, "beta": 123.04}, "sites": [["K", "2a", 0, 0, 0], ["La", "4e", 0.2163, 0.0536, 0.7341], ["Os", "2d", 0.5, 0, 0.5], ["O", "4e", 0.1704, 0.153, 0.4632], ["O", "4e", 0.2562, 0.7458, 0.3981], ["O", "4e", 0.4259, 0.0951, 0.2919]], "relaxed_in": "r²SCAN", "starting_structure": "a guess, made by putting other elements into a known structure and scaling its cell"}, "ground_state": {"method": "r²SCAN", "program": "our DFT code", "energy_above_hull_meV_per_atom": 39, "magnetic_order": "antiferromagnetic"}, "notes_on_the_results": {"notes": ["The remaining notes are on the crystal's structure and ground state.", "The crystal's relaxation moved far from the starting structure.", "The ground state's band edges weren't searched for again with spin–orbit coupling, so its gap with that may be too wide.", "Without a U, the gap in r²SCAN of a compound with moments on an open d shell can be several times too narrow."]}, "run_times": {"this_property": ["Our DFT code, r²SCAN single point with Bader charges (40 atoms, 72 k-points, spin-polarised): 1.9 min on 16 vCPUs (Intel Xeon)."]}}